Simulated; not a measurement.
{"formula": "BaMoON2", "space_group": "C222_1", "property": "orbital make-up of the electronic states", "method": {"name": "r²SCAN, with Löwdin's projections of the states", "program": "our DFT code", "known_error": "In our tests on 61 crystals, our DFT code and VASP agreed within 0.05 eV on a centre and 1 point on a share nine times in ten, but another choice of orbitals often changes a share by 10 to 60% of itself, and typically moves a centre by 0.1 eV, or by 0.3 for an early metal's d and 0.7 for a metal's p."}, "notes": ["Our DFT code projects the states on free atoms' orbitals, made orthogonal by Löwdin's method, and our own script averages over energy, so counts and shares are approximate.", "A shell's centre is the mean energy of the middle 80% of its filled states, over all its element's atoms, and its marks are the means around their 10% and 90% points. Its count includes its share of the bonds, so a formally empty shell has one too.", "What a shell has below the lowest energy that is counted, as in the 2s bands of N, O and F, is left out, so its count can be short.", "Energies are from the valence-band top, and states are counted down to −12 eV, or −17 for Ba 5p. A shell may have gaps between its marks, so its centre is a mean and needn't be a level. Weight in a distant band can pull a mark far out, and the centre too.", "The shares of the highest filled and the lowest empty state are means over any states that are degenerate with them. Those within 0.3 eV can differ, since a flatter band nearby can outweigh that state.", "The rest of the states lies in shells that aren't named, such as most elements' outer s, or in no orbital, as between the atoms. Most metals' empty p shells aren't projected on, so their neighbours' counts and shares take in part of that weight.", "The empty d shell of Ba is projected on for the shares, and not for the counts.", "The d shell of Ba is wide enough to take in part of the neighbours' states, so its weight in the filled states can be too high.", "These states are calculated without spin–orbit coupling, which would split Ba 5p.", "The remaining notes are on the crystal's structure and ground state.", "The gap in r²SCAN is typically 20 to 30% too narrow, by our tests."], "structure": {"cell": {"a": 5.992, "b": 10.04, "c": 14.326}, "sites": [["Ba", "4b", 0, 0.0014, 0.25], ["Ba", "8c", 0.0352, 0.3357, 0.396], ["Mo", "4a", 0.9272, 0, 0], ["Mo", "8c", 0.0476, 0.3251, 0.6452], ["O", "4b", 0, 0.5289, 0.25], ["O", "8c", 0.228, 0.2495, 0.7445], ["N", "8c", 0.0059, 0.1667, 0.581], ["N", "8c", 0.2416, 0.4214, 0.9179], ["N", "8c", 0.2457, 0.0904, 0.0817]], "relaxed_in": "r²SCAN", "starting_structure": "a guess, made by putting other elements into another crystal's structure, and relaxing or resizing it with learned potentials"}, "values": {"filled_shells": {"Ba 5p": {"electrons_per_atom": 5.9, "centre_eV": -11.3, "lower_mark_eV": -12.1, "upper_mark_eV": -9.9}, "Mo 4d": {"electrons_per_atom": 3.8, "centre_eV": -3.9, "lower_mark_eV": -5.3, "upper_mark_eV": -2.0}, "O 2p": {"electrons_per_atom": 5.1, "centre_eV": -2.68, "lower_mark_eV": -4.8, "upper_mark_eV": -1.0}, "N 2p": {"electrons_per_atom": 4.1, "centre_eV": -2.48, "lower_mark_eV": -4.8, "upper_mark_eV": -0.4}}, "shares_within_0.3_eV_of_the_valence_band_top_percent": {"N 2p": 75, "O 2p": 12, "Mo 4d": 6, "Ba 5d": 4, "the rest": 3}, "shares_within_0.3_eV_of_the_conduction_band_bottom_percent": {"Mo 4d": 58, "N 2p": 27, "O 2p": 6, "Ba 5d": 5, "the rest": 4}, "shares_of_the_highest_filled_state_percent": {"N 2p": 75, "O 2p": 16, "Mo 4d": 5, "Ba 5d": 2, "the rest": 2}, "shares_of_the_lowest_empty_state_percent": {"Mo 4d": 56, "N 2p": 28, "Ba 5d": 7, "O 2p": 6, "the rest": 4}}, "ground_state": {"method": "r²SCAN", "program": "our DFT code", "energy_above_hull_meV_per_atom": 0, "magnetic_order": "none"}, "notes_on_the_results": {"notes": ["The highest energy at which Ba 5p holds most of the states is −10.77 eV, and the next band begins 5.45 eV above that."]}, "run_times": {"this_property": ["Our DFT code, r²SCAN single point with density of states, 2 runs (30 atoms, 75 k-points, 484-point k-mesh for the density of states): 2.2 to 2.5 min each on 16 vCPUs (AMD EPYC).", "Of these, the runs added for the analysis of the shells (methods run: r²SCAN) used 40 vCPU-minutes.", "Of these, the runs added for the analysis of the band edges (methods run: r²SCAN) used 35 vCPU-minutes.", "A calculation may also rest on runs that weren't added for it."]}}